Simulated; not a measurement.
{"material": "Fd-3m SrPd₂(110) on F-43m SiGe(110)", "family": "metals on semiconductors and insulators", "design": {"substrate": "SiGe", "film": "SrPd2", "fit": 1}, "method": "One abrupt interface between two stoichiometric slabs in vacuum, at 0 K, with the film strained to the substrate. Indices are on the axes of each space group's standard setting. Each crystal was relaxed beforehand in r²SCAN+rVV10 in VASP. The learned potential PET-MAD ranked its faces and endings, and with D3 chose the arrangement, and but for magnetic metals and some other magnets set the film's thinning and inner displacements and each slab's far face, which DFT holds as they are. r²SCAN+rVV10 in our DFT code (PAW, 480 eV, dipole correction) relaxed up to 6 Å on each side of the interface, and the same atoms of each slab alone, for up to three pairs of endings. The values are those of the pair with the highest work of separation less the cost of its two cuts, which is the potential's less what the bare slabs gain in DFT. Band edges are those of the unstrained bulk crystals in HSE06, plus any spin–orbit shift from r²SCAN in VASP, lined up by the atoms' potentials in each slab's middle, and followed to the interface along any field there.", "check_against_measurements": {"summary": "The barriers were compared with published measurements on 249 pairs, whatever face was measured and with a pair's two barriers related by its measured gap, and were 0.45 eV off for electrons and 0.53 for holes (root mean square), with the largest misses on wide gaps. Their differences between two substrates under one metal beat predicting none, though for electrons only narrowly without the gaps of over 5 eV, but those between two metals on one substrate didn't: they were 0.44 eV off against 0.38, though 70% of those measured at 0.2 eV or more had the right sign. The works were compared with those of 62 pairs, mostly from liquid drops on ceramics or glass and then raised by 28% (the median by which the solid metals' calculated surface energies exceed their liquids' measured surface tensions), and were 0.76 J/m² too high on average, most of all on nitrides, SiC and diamond, and their differences were worse than predicting none (1.04 against 0.54 J/m²). The dipole is unchecked. Where two metals' barriers were calculated to differ by 0.65 eV or more, the measured difference was typically a third of that, so a ranking of metals is the calculation's, and may not hold in real contacts. The 25 electron barriers that were calculated at 0.6 eV or less, with 1.5 eV or more for holes, were 0.5 eV too low on average. About a fifth of the library was added after this comparison: most of its magnets, ordered alloys and semimetals, every crystal of over 24 atoms, and those with Pr, Nd or a noble gas. Eleven electron barriers with those metals, seven of them Cr's, were then 0.77 eV off, or 0.43 without Cr on BN, which was 2.2 eV too low. Three more were stopped unfinished.", "properties": {"electron barrier": {"bar": "missed, with an error in a change of substrate of 0.63 eV, against a bar of 0.40 and 1.31 for predicting no change", "least_change_taken_as_resolved": "0.65 eV"}, "hole barrier": {"bar": "missed, with an error in a change of substrate of 0.80 eV, against a bar of 0.40 and 1.71 for predicting no change", "least_change_taken_as_resolved": "0.8 eV"}}, "failed": {"a barrier's change between two metals on one substrate": "an error of 0.44 eV, against a bar of 0.40 and 0.38 for predicting no change", "work of separation": "an error in a change of 1.04 J/m², against a bar of 0.45 and 0.54 for predicting no change"}}, "known_limit": "Against measurements of liquid metals on crystals with a gap, this method's works of separation did worse than predicting no change. They are those of ideal, clean faces, and can be many times the measured ones, above all on diamond, SiC and nitrides. Our DFT code often warns that a k-mesh, which is shifted off Γ, lacks the crystal's symmetry. For 107 bulk crystals with that warning, the HSE06 gaps were within 0.1 eV of VASP's. Its effect on the slabs is untested.", "warnings": ["Nothing tests how far the two crystals would react in time, or whether this interface could be grown. Other faces, endings or oxygen contents can give very different values."], "caution": "Some of these results are doubtful; see the notes after them.", "substrate": {"formula": "SiGe", "space_group": "F-43m", "lattice_lengths_A": [5.53, 5.53, 5.53], "face": "(110)", "cells_in_the_ending": 1, "outer_planes_before_relaxing": "SiGe, SiGe at 2.0 Å", "on_the_relaxed_bare_face": "each element's outermost atom lies at a depth of 0.0 Å for Ge and 0.8 Å for Si", "hse06_gap_eV": 1.01, "r2scan_rvv10_gap_without_spin_orbit_coupling_eV": 0.72, "spin_orbit_coupling_included": true, "bare_ionisation_energy_eV": 5.18, "bare_electron_affinity_eV": 4.17}, "film": {"formula": "SrPd2", "space_group": "Fd-3m", "lattice_lengths_A": [7.834, 7.834, 7.834], "face": "(110)", "cells_in_the_ending": 1, "outer_planes_before_relaxing": "Pd₂, Sr₂Pd₂ at 1.4 Å, Pd₂ at 2.8 Å", "on_the_relaxed_bare_face": "each element's outermost atom lies at a depth of 0.0 Å for Pd and 0.9 Å for Sr", "note": "The lattice lengths are the unstrained crystal's, and the bare levels the strained film's.", "bare_work_function_eV": 3.83}, "fit": "1 cell of SrPd₂(110) on 2 of SiGe(110), with [1-10] along [001], in 43.3 Å² and 82 atoms; the film is strained by −0.2% and −0.2% in the plane and +0.3% along its normal", "values": {"electron_barrier_eV": 0.76, "hole_barrier_eV": 0.24, "work_of_separation_J_per_m2": 2.62, "shortest_distance_across_A": 2.33, "interface_dipole_eV": -1.1}, "standard_errors": {}, "definitions": {"electron_barrier_eV": "The substrate's conduction edge less the Fermi level.", "hole_barrier_eV": "The Fermi level less the substrate's valence edge.", "work_of_separation_J_per_m2": "The energy to part the interface into two relaxed slabs, with the film still strained.", "shortest_distance_across_A": "The shortest distance between an atom of the substrate and one of the film.", "interface_dipole_eV": "How far joining raises the film's levels against the substrate's, from where a common vacuum level puts them."}, "search": ["the learned potential PET-MAD, with D3's dispersion, relaxed 30 placings of 3 pairs of endings, and has a work of separation of 2.70 J/m² for this one", "SiGe ends, before relaxing and in one cell of its face, in SiGe, SiGe at 2.0 Å", "SrPd₂ ends, before relaxing and in one cell of its face, in Pd₂, Sr₂Pd₂ at 1.4 Å, Pd₂ at 2.8 Å", "the far face of SiGe, away from the interface, is capped with hydrogen, which the count of atoms includes"], "other_endings": ["in the same DFT with SrPd₂ ending in Pd, Sr₂Pd₂ at 1.4 Å, Pd₂ at 2.8 Å (the cut goes through a plane of Pd₂, and leaves it partly filled, with Pd), which ranks 0.20 J/m² behind: electron barrier 0.86 eV, hole barrier 0.15 eV, dipole −1.52 eV and work of separation 2.38 J/m², with a bare work function of 3.51 eV for SrPd₂ and Pd–Si nearest across (its joined cell's furthest atom, of Sr, moved 0.46 Å; less sure, for charge in r²SCAN's own bands and states deep in a bare slab's gap)", "in the same DFT with SrPd₂ ending in Sr₂Pd₂, Pd₂ at 1.4 Å, Sr₂Pd₂ at 2.8 Å, which ranks 0.67 J/m² behind: electron barrier 0.83 eV, hole barrier 0.18 eV, dipole −2.16 eV and work of separation 1.95 J/m², with a bare work function of 2.84 eV for SrPd₂ and Pd–Si nearest across (its joined cell's furthest atom, of Sr, moved 0.38 Å; less sure, for states deep in a bare slab's gap)"], "bonding": "shortest distance across 2.33 Å (Pd–Si, the film's atom first); contacts within 1.17 times their covalent radii and 0.7 Å of both atoms' shortest: Pd–Si 9.2 per nm² at 2.33–2.59 Å, Pd–Ge 11.6 per nm² at 2.47–2.96 Å, Sr–Ge 4.6 per nm² at 3.04–3.14 Å", "structure": {"cell_A": [[0.0, 5.53, 0.0], [-7.821, 0.0, 0.0], [0.0, 0.0, 50.4]], "symbols": "Ge Si Ge Si Ge Si Ge Si Ge Si Ge Si Ge Si Ge Si Ge Si Ge Si Ge Si Ge Si H H Ge Si Ge Si Ge Si Ge Si Ge Si Ge Si Ge Si Ge Si Ge Si Ge Si Ge Si Ge Si H H Sr Sr Pd Pd Pd Pd Sr Sr Pd Pd Pd Pd Sr Sr Pd Pd Pd Pd Sr Sr Pd Pd Pd Pd Sr Sr Pd Pd Pd Pd", "substrate_atoms": 52, "positions_from_the_learned_potential_A": [[-1.95, 2.75, 8.13], [-7.81, 1.4, 8.12], [-3.9, 0.0, 10.05], [-1.95, 4.15, 10.05], [-1.95, 2.77, 12.01], [-3.91, 1.38, 12.0], [-3.91, 0.0, 13.96], [-1.96, 4.15, 13.96], [-1.96, 2.77, 15.92], [-3.91, 1.38, 15.92], [-3.91, 5.53, 17.87], [-1.96, 4.15, 17.87], [-1.96, 2.77, 19.83], [-3.91, 1.38, 19.83], [-3.91, 0.0, 21.78], [-1.96, 4.15, 21.78], [-1.96, 2.77, 23.74], [-3.91, 1.38, 23.74], [-3.87, 0.03, 25.74], [-1.98, 4.09, 25.78], [-1.9, 2.77, 27.83], [-3.96, 1.41, 27.73], [-4.65, 0.36, 29.78], [-0.75, 3.56, 30.02], [-1.95, 3.64, 6.88], [-7.81, 0.52, 6.91], [-5.86, 2.75, 8.13], [-3.9, 1.4, 8.12], [-7.81, 0.0, 10.05], [-5.86, 4.15, 10.05], [-5.86, 2.77, 12.01], [-7.82, 1.38, 12.0], [0.0, 0.0, 13.96], [-5.87, 4.15, 13.96], [-5.87, 2.77, 15.92], [0.0, 1.38, 15.92], [0.0, 5.53, 17.87], [-5.87, 4.15, 17.87], [-5.87, 2.77, 19.83], [0.0, 1.38, 19.83], [0.0, 0.0, 21.78], [-5.87, 4.15, 21.78], [-5.87, 2.77, 23.74], [0.0, 1.38, 23.74], [-0.04, 5.48, 25.64], [-5.85, 4.22, 25.61], [-5.9, 2.77, 27.43], [-0.01, 1.34, 27.55], [-0.01, 0.35, 29.74], [-6.09, 3.92, 29.48], [-5.86, 3.64, 6.88], [-3.9, 0.52, 6.91], [-3.36, 2.22, 43.52], [-5.9, 4.98, 43.52], [-0.72, 0.83, 43.12], [-0.72, 3.6, 43.12], [-2.79, 4.98, 42.1], [-6.46, 2.21, 42.1], [-7.56, 4.98, 40.55], [-1.71, 2.22, 40.55], [-4.63, 3.6, 40.67], [-4.63, 0.83, 40.67], [-6.55, 2.21, 39.24], [-2.71, 4.98, 39.24], [-3.65, 2.21, 37.86], [-5.61, 4.98, 37.86], [-0.72, 0.83, 37.86], [-0.72, 3.6, 37.86], [-2.67, 4.98, 36.47], [-6.58, 2.21, 36.47], [-7.6, 4.99, 35.18], [-1.78, 2.21, 35.04], [-4.61, 3.6, 35.09], [-4.61, 0.84, 35.09], [-6.56, 2.21, 33.76], [-2.66, 5.0, 33.7], [-3.45, 2.33, 31.89], [-5.67, 4.97, 32.47], [-0.65, 0.78, 32.35], [-0.7, 3.55, 32.39], [-2.5, 5.05, 30.8], [-6.57, 2.15, 30.92]], "relaxed_positions_A": [[-1.95, 2.75, 8.13], [-7.81, 1.4, 8.12], [-3.9, 0.0, 10.05], [-1.95, 4.15, 10.05], [-1.95, 2.77, 12.01], [-3.91, 1.38, 12.0], [-3.91, 0.0, 13.96], [-1.96, 4.15, 13.96], [-1.96, 2.77, 15.92], [-3.91, 1.38, 15.92], [-3.91, 5.53, 17.87], [-1.96, 4.15, 17.87], [-1.96, 2.77, 19.83], [-3.91, 1.38, 19.83], [-3.91, 0.0, 21.78], [-1.96, 4.15, 21.78], [-1.96, 2.77, 23.74], [-3.91, 1.38, 23.74], [-3.87, 0.04, 25.74], [-1.97, 4.1, 25.78], [-1.89, 2.79, 27.86], [-3.97, 1.43, 27.72], [-4.7, 0.4, 29.77], [-0.7, 3.59, 30.06], [-1.95, 3.64, 6.88], [-7.81, 0.52, 6.91], [-5.86, 2.75, 8.13], [-3.9, 1.4, 8.12], [-7.81, 0.0, 10.05], [-5.86, 4.15, 10.05], [-5.86, 2.77, 12.01], [-7.82, 1.38, 12.0], [0.0, 0.0, 13.96], [-5.87, 4.15, 13.96], [-5.87, 2.77, 15.92], [0.0, 1.38, 15.92], [0.0, 5.53, 17.87], [-5.87, 4.15, 17.87], [-5.87, 2.77, 19.83], [0.0, 1.38, 19.83], [0.0, 0.0, 21.78], [-5.87, 4.15, 21.78], [-5.87, 2.77, 23.74], [0.0, 1.38, 23.74], [-0.05, 5.49, 25.65], [-5.85, 4.23, 25.6], [-5.9, 2.79, 27.43], [0.0, 1.36, 27.55], [0.05, 0.36, 29.73], [-6.05, 3.91, 29.49], [-5.86, 3.64, 6.88], [-3.9, 0.52, 6.91], [-3.36, 2.17, 43.56], [-5.91, 4.93, 43.56], [-0.72, 0.78, 43.16], [-0.72, 3.55, 43.16], [-2.79, 4.93, 42.13], [-6.47, 2.16, 42.14], [-7.56, 4.93, 40.58], [-1.71, 2.16, 40.58], [-4.63, 3.55, 40.71], [-4.63, 0.78, 40.71], [-6.55, 2.16, 39.28], [-2.71, 4.93, 39.28], [-3.66, 2.16, 37.9], [-5.61, 4.93, 37.9], [-0.72, 0.78, 37.9], [-0.72, 3.55, 37.9], [-2.68, 4.93, 36.51], [-6.59, 2.16, 36.51], [-7.6, 4.94, 35.18], [-1.77, 2.15, 35.07], [-4.63, 3.55, 35.11], [-4.61, 0.8, 35.13], [-6.58, 2.15, 33.8], [-2.67, 4.95, 33.73], [-3.42, 2.26, 31.96], [-5.65, 4.93, 32.48], [-0.66, 0.72, 32.29], [-0.7, 3.49, 32.41], [-2.56, 4.97, 30.79], [-6.56, 2.15, 30.92]], "largest_force_eV_per_A": 0.039}, "notes_on_the_results": {"warnings": ["Alone, the slab of SiGe has states deep in its gap, as a face that isn't fully reconstructed does. Its bare levels, the dipole and the work may therefore be far from a real surface's, and so may the line-up where the crystals hardly bond.", "The joined cell has rearranged, moving an atom of Si in SiGe by 1.5 Å, and another search could end elsewhere."]}, "run_times": ["structure search with the learned potential PET-MAD and D3 (82 atoms): 156 s on 16 vCPUs (AMD EPYC).", "r²SCAN+rVV10 potentials and edges of a bulk crystal in our DFT code (2 atoms): 3 s on 16 vCPUs (AMD EPYC).", "HSE06 band edges of a bulk crystal in our DFT code (2 atoms): 4 s on 16 vCPUs (AMD EPYC).", "r²SCAN+rVV10 relaxation of a slab in our DFT code, 7 runs (30 to 82 atoms): 30 to 202 s each on 16 vCPUs (AMD EPYC, Intel Xeon).", "r²SCAN+rVV10 single point of a slab in our DFT code, 7 runs (30 to 82 atoms): 23 to 317 s each on 16 vCPUs (AMD EPYC, Intel Xeon)."]}